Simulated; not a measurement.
{"property": "segregation of a dopant, solute or vacancy to a planar fault", "host": "Ir", "host_structure": "fcc", "fault": "top of the slip by 1/6[1 1 -2] on (1 1 1)", "guest": "Sn on a site of Ir", "series": ["Guests on sites of Ir at the top of the slip by 1/6[1 1 -2] on (1 1 1) in fcc Ir"], "definition": "A segregation energy is that of the cell with the guest at a site, less that with it at the reference, 10.0 Å from the fault's middle. A negative one means that the fault binds the guest. The crystal has slipped by 0.58 of the vector, where its energy is highest, so a negative one lowers the barrier to slip.", "method": "r²SCAN, with plane waves and PAW, in a fixed periodic cell of 120 sites, in which the faults lie 22 Å apart and the guest 9.4 Å from its images. The learned potential PET-MAD, which knows no charge, relaxed 15 starts, with the guest or its neighbours pushed off each site. r²SCAN relaxed every atom, from each ideal site, keeping each start's symmetry, with each atomic plane's centre held sideways. The plane waves faded out smoothly about a cutoff of 570 eV, with Gaussian smearing of 0.2 eV, and energies are taken to zero width. It was relaxed on 4×4×1 k-points, and its energy is on 7×7×2. The DFT code's search for lower electronic states ran on each final structure, on the coarser mesh, and included magnetic ones. PBEsol and RPBE repeated the main sites as single points on r²SCAN's structures, at 330 and 330 eV. The structures were scaled by 0.996 for PBEsol and 1.011 for RPBE, which brings the pure host to that functional's own volume. There is no spin–orbit coupling, and no vibration or temperature. Neighbours are listed out to 3.32 Å, or to 1.22 times the nearest one's distance if that is more.", "known_errors": "These segregation energies haven't been checked against measurements. Wider or longer cells, or denser k-meshes, moved the energies of ten substitutional solutes in nonmagnetic elemental metals by 0.005 eV (5%) on average, and at most by 0.02. Larger cells weren't tried in compounds. A search with three times the starts and no symmetry changed one of 13 cases drawn at random, none of them an interstitial, by over 0.01 eV. That was Ni in TiN, by 0.06, which can leave its site in several directions. A metal's expansion is an estimate, corrected by the finer mesh's stress and a guessed stiffness, and can differ by 0.05 Å from its relaxed structure's.", "segregation_energy_on_the_site_nearest_the_fault's_middle_eV": {"r2SCAN": -0.317, "PBEsol": -0.334, "RPBE": -0.309}, "agreement": "The methods agree on the sign. They span 0.025, or 8% of their mean size.", "sites": [{"height_ang": -1.16, "segregation_energy_eV": {"r2SCAN": -0.317, "PBEsol": -0.334, "RPBE": -0.309}, "r2SCAN": {"without_the_guest": {"neighbours_ang": "2 Ir at 2.695, 3 Ir at 2.707, 6 Ir at 2.719, 1 Ir at 3.220", "bader_charge_e": -0.02}, "neighbours_ang": "2 Ir at 2.710, 4 Ir at 2.756, 2 Ir at 2.766, 2 Ir at 2.790, 1 Ir at 2.813, 1 Ir at 3.175", "move_off_the_site_ang": 0.07, "bader_charge_e": 1.15, "segregation_on_the_coarser_mesh_eV": -0.305}}, {"height_ang": -3.37, "segregation_energy_eV": {"r2SCAN": -0.101, "PBEsol": -0.083, "RPBE": -0.082}, "r2SCAN": {"without_the_guest": {"neighbours_ang": "3 Ir at 2.707, 9 Ir at 2.718", "bader_charge_e": 0.02}, "neighbours_ang": "2 Ir at 2.744, 4 Ir at 2.751, 3 Ir at 2.757, 2 Ir at 2.782, 1 Ir at 2.787", "move_off_the_site_ang": 0.03, "bader_charge_e": 1.22, "segregation_on_the_coarser_mesh_eV": -0.091}}, {"height_ang": -5.58, "segregation_energy_eV": {"r2SCAN": 0.067}, "r2SCAN": {"without_the_guest": {"neighbours_ang": "12 Ir at 2.718", "bader_charge_e": 0.0}, "neighbours_ang": "4 Ir at 2.751, 2 Ir at 2.755, 5 Ir at 2.765, 1 Ir at 2.769", "move_off_the_site_ang": 0.01, "bader_charge_e": 1.19, "segregation_on_the_coarser_mesh_eV": 0.065}}, {"height_ang": -7.8, "segregation_energy_eV": {"r2SCAN": 0.012}, "r2SCAN": {"without_the_guest": {"neighbours_ang": "12 Ir at 2.719", "bader_charge_e": 0.0}, "neighbours_ang": "6 Ir at 2.753, 6 Ir at 2.768", "move_off_the_site_ang": 0.0, "bader_charge_e": 1.19, "segregation_on_the_coarser_mesh_eV": 0.014}}, {"height_ang": -10.02, "role": "the reference", "stands_at_eV": 0.0, "r2SCAN": {"without_the_guest": {"neighbours_ang": "12 Ir at 2.719", "bader_charge_e": 0.0}, "neighbours_ang": "6 Ir at 2.753, 6 Ir at 2.767", "move_off_the_site_ang": 0.0, "bader_charge_e": 1.19}}], "change_in_the_fault's_energy_for_each_percent_of_those_sites_mJ_per_m2": {"about": "It's an estimate for dilute guests spread at random, with no segregation. One part sums the energies on the 6 atomic planes of Ir nearest the fault, and is uncertain by about 1.8, from the reference alone. The other is from the fault's own stress, as each per cent changes the lattice by +0.112%, taken as alike along all axes.", "r2SCAN": -17.6, "its_parts": {"from_the_sites": -17.6, "from_the_lattice": -0.1}}, "relaxation_volume_at_the_reference_from_the_cell's_pressure_r2SCAN_ang3": 4.8, "clean_fault_r2SCAN": {"energy_mJ_per_m2": 730, "expansion_along_the_normal_ang": 0.07, "volume_for_each_site_ang3": 14.26}, "perfect_crystal_r2SCAN": {"space_group": "Fm-3m (225)", "unstrained_cell_to_which_the_indices_refer": {"a_ang": 3.845, "b_ang": 3.845, "c_ang": 3.845, "alpha": 90.0, "beta": 90.0, "gamma": 90.0}, "bulk_modulus_at_fixed_shape_and_sites_GPa": 377}, "structures_r2SCAN": {"about": "The atoms are those nearest the guest, in Å from it, with z along the fault's normal.", "cell_ang": [[8.157, -4.709, 0.0], [0.0, 9.419, 0.0], [-0.571, 1.24, 22.269]], "at_a_height_of_-1.16_ang": ["Sn 0.000 0.000 0.000", "Ir -0.588 1.282 2.313", "Ir 0.815 -1.151 2.315", "Ir 1.381 2.384 -0.064", "Ir 2.754 0.005 -0.064", "Ir -1.373 -2.389 -0.075", "Ir -2.758 0.006 -0.077", "Ir 1.367 -2.403 -0.065", "Ir -1.400 2.386 -0.067", "Ir 1.369 -0.794 -2.296", "Ir -0.004 1.585 -2.297", "Ir -1.383 -0.797 -2.316", "Ir -1.939 -1.118 2.253", "Ir 2.137 1.233 2.268", "Ir 2.709 1.564 -2.271", "Ir -0.002 -3.136 -2.271", "Ir -2.717 1.566 -2.272", "Ir -0.574 -3.472 2.260", "Ir -3.294 1.241 2.261", "Ir 3.504 -1.113 2.264", "Ir 0.788 3.593 2.263", "Ir -0.576 -0.332 4.464", "Ir 2.141 -3.475 2.266", "Ir -1.939 3.591 2.266", "Ir -0.005 4.698 -0.069", "Ir 4.066 -2.355 -0.068", "Ir -4.076 -2.354 -0.072", "Ir 4.078 -0.789 -2.281", "Ir 2.718 -3.141 -2.280", "Ir -1.360 3.925 -2.280"], "at_the_reference": ["Sn 0.000 0.000 0.000", "Ir 1.376 2.383 -0.001", "Ir -1.377 -2.383 0.000", "Ir 2.753 0.000 -0.001", "Ir 1.377 -2.385 0.001", "Ir -2.753 0.000 0.000", "Ir -1.378 2.385 -0.001", "Ir 1.379 -0.795 -2.262", "Ir -1.380 0.796 2.261", "Ir 1.381 0.798 2.261", "Ir -0.001 -1.595 2.261", "Ir -1.380 -0.797 -2.261", "Ir 0.000 1.594 -2.262", "Ir 2.714 -1.568 2.220", "Ir -0.001 3.135 2.220", "Ir 2.715 1.567 -2.221", "Ir -2.716 -1.567 2.220", "Ir 0.000 -3.135 -2.221", "Ir -2.715 1.567 -2.221", "Ir -4.078 -2.354 0.000", "Ir 0.000 -4.709 -0.001", "Ir 4.078 -2.354 0.000", "Ir 2.722 3.141 2.225", "Ir -4.081 0.789 2.224", "Ir 4.081 -0.788 -2.226", "Ir 1.359 -3.929 2.225", "Ir -2.724 3.141 2.225", "Ir -2.723 -3.140 -2.227", "Ir -1.359 3.929 -2.226", "Ir 2.723 -3.141 -2.226"]}, "run_times": ["r²SCAN relaxation of the perfect crystal, in the DFT code (1 atoms): 14 s on 8 vCPUs (AMD EPYC).", "r²SCAN single points of the perfect crystal, in the DFT code (10 atoms): 239 s on 8 vCPUs (AMD EPYC).", "r²SCAN relaxations and single points along a slip, in the DFT code, 2 runs (10 atoms): 245 to 1,993 s each on 16 vCPUs (AMD EPYC).", "a search of a guest's sites and forms on the learned potential PET-MAD (120 atoms): 40 s on 16 vCPUs (Intel Xeon).", "r²SCAN runs of the wide cell without a guest, in the DFT code, 2 runs (120 atoms): 209 to 1,418 s each on 16 vCPUs (AMD EPYC).", "r²SCAN relaxation and single point of a guest at one site, in the DFT code, 5 runs (120 atoms): 1,045 to 8,079 s each on 32 vCPUs (AMD EPYC, Intel Xeon).", "PBEsol search for the perfect crystal's volume, in the DFT code (1 atoms): 5 s on 8 vCPUs (AMD EPYC).", "PBEsol single points on r²SCAN's structures, in the DFT code, 3 runs (120 atoms): 1,062 to 1,739 s each on 16 vCPUs (AMD EPYC 9755, Intel Xeon 6975P-C).", "RPBE search for the perfect crystal's volume, in the DFT code (1 atoms): 4 s on 8 vCPUs (AMD EPYC).", "RPBE single points on r²SCAN's structures, in the DFT code, 3 runs (120 atoms): 472 to 1,210 s each on 16 vCPUs (AMD EPYC 9755, AMD EPYC 9R45, Intel Xeon)."]}